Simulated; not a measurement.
{"reaction": "TaCl4I + HI → TaCl3I2 + HCl", "what": "Protolysis in the gas: the I of HI takes the place of Cl on Ta, and that leaves with its H.", "about": "One reaction of two uncharged molecules in the gas. The first is a precursor for atomic layer or chemical vapour deposition, a fragment of one or the product of its earlier exchanges, and the other a co-reactant, etchant, by-product or radical that it may meet. Such reactions run where doses overlap, and are only analogues of those on a surface. The reaction was listed by rule, so the same pair may react faster in another way, and its molecules may never have been made. Each is taken as a monomer, though some, such as BH3 and many of Al's, dimerise. Formulas show which atoms are joined, and no multiple bonds.", "method": {"program": "PySCF 2.15.1, in Gaussian basis sets with density fitting. Elements beyond Kr have scalar-relativistic core potentials, and lighter ones no relativity.", "search": "The learned potential OrbMol-v2 searched each molecule's shapes, conformers and spins. It sought the path from random guesses with the bonds half made, and by drawing the free molecules together, and followed each saddle down on both sides. Isomers of one complex are taken to interconvert freely.", "structures": "The lowest few forms of each molecule and the lowest path's saddles were relaxed in ωB97X-D3(BJ), in def2-TZVP with def2-SVP on C and H. So were that path's intermediates, and the reactants' complex and the deepest one where the potential binds them by over 34 kJ/mol, in one whole spin. That functional also gave the harmonic vibrations (by finite differences), the dipoles, the Mayer bond orders and the Hirshfeld charges, whose free atoms are spherical, spin-restricted Hartree–Fock ones.", "energies": "Single points on those structures in def2-TZVPD, with no counterpoise correction. ωB97M-V is the main method, and each molecule has the spin that is lowest in it. Open shells are unrestricted, and so is a singlet saddle, pair's complex or molecule with a partly filled d shell, where ωB97X-D3(BJ) finds that lower. Those states were tested for stability only in that functional, from which the others start. The d⁰ molecules of Cr, Ru and Os were tested too, unless a doubt says otherwise, but are taken as open shells only where all four functionals prefer that by 8 kJ/mol or more, since exact exchange favours it. Other singlet molecules are restricted and untested. r²SCAN has no exact exchange, and usually puts barriers too low. Spin–orbit coupling is left out, but for the levels of free O, OH and halogen atoms, which are from separate first-order PBE0 runs in our DFT code.", "CCSD(T)": "On restricted Hartree–Fock orbitals with a frozen core, in def2-TZVPP, plus MP2's change on going to def2-QZVPP. It isn't extrapolated to a complete basis. Transition metals' outer s and p shells, and the d shells of Ga to Br and In to I, are correlated in these valence bases with no counterpoise correction, which overbinds their saddles and complexes (by up to 26 kJ/mol, or 39%, in a few tests in MP2).", "thermal_terms": "Ideal gases at 1 bar, of rigid rotors with unscaled harmonic vibrations, each in one conformer. The entropy of modes under about 100 cm⁻¹ is damped by Grimme's formula. All the methods share these terms.", "rates": "Transition-state theory from the free reactants over each saddle, with Eckart's tunnelling. That is in series with their meeting, as hard spheres 5 Å across, and with the products' parting, by detailed balance with such a meeting (or for a single product, with its falling apart at kT/h). They're forward rates, in the limit of high pressure, with any complex in a steady state. An error of 10 kJ/mol changes one eightfold at 300 °C. The shared entropies' error can be tenfold too, and isn't in the spread."}, "known_errors": ["Against measurements on small molecules, ωB97M-V missed three of our five marks. Its reaction enthalpies are off by 7 kJ/mol on average (8%) in 27 cases with no transition metal, which passed, and by 20 (24%) in 14 with one, which missed. Its 16 rates of abstraction are off threefold on average, which passed. Its 12 other rates are off twentyfold, and their changes between like cases by 106%, which missed. The worst are its only two of transition metals: Ti(NMe2)4 with NH3 is ten million times too slow, for no known reason, and Fe(CO)4 with H2, which changes spin, 20,000 times too fast. Its 20 activation energies are off by 7 kJ/mol (42%), which missed. In that order CCSD(T), which lacks that Ti case, is off by 6%, 16%, elevenfold, eightfold and 21%. Four more cases have no calculated rate. Nearly all the rates are of silanes and germanes, and none is of Mo, W, Ru, Rh or Ir, nor of an exchange between centres, a silylation, an addition to an oxo or a transfer of O.", "In 47 random cases with a rate, most of them small, a separate search from other random starts gave one over ten times higher in 1 (2%), by 300,000 times, and over ten times lower in 2.", "DFT refines only the potential's lowest saddle for a stage, unless that fails. "], "molecules": {"TaCl4I": {"spin": "singlet", "reacting_bonds": ["Ta–Cl 2.31 Å, order 1.16"], "charges_e": ["Ta +0.54"], "dipole_D": 0.58, "symmetry_number": 2}, "HI": {"spin": "singlet", "reacting_bonds": ["H–I 1.61 Å, order 0.99"], "dipole_D": 0.51, "symmetry_number": 1}, "TaCl3I2": {"spin": "singlet", "reacting_bonds": ["Ta–I 2.61 Å, order 1.26"], "charges_e": ["Ta +0.48"], "dipole_D": 0.59, "symmetry_number": 2}, "HCl": {"spin": "singlet", "reacting_bonds": ["H–Cl 1.28 Å, order 0.99"], "dipole_D": 1.26, "symmetry_number": 1}}, "reaction_enthalpy_at_298_K_kJ_mol": {"ωB97M-V": 16.6, "PW6B95-D3(BJ)": 9.5, "PBE0-D3(BJ)": 9.5, "r²SCAN-D4": 15.8, "CCSD(T)": 7.0, "range": "9.6 kJ/mol, 82% of their mean size", "signs": "agree"}, "of_which_zero_point_kJ_mol": 1.9, "reaction_entropy_at_298_K_J_mol_K": -3.4, "ωB97M-V_reaction_free_energy_at_1_bar_kJ_mol": {"100 °C": 18.0, "200 °C": 18.6, "300 °C": 19.2, "400 °C": 19.8}, "paths": [{"whole_spin": "singlet", "tries": 192, "path": "The lowest found. A lower one may exist.", "stages": [{"saddle_between": "the reactants' complex and the products' complex, by descents in DFT", "imaginary_mode_cm-1": "601i", "enthalpy_over_the_free_reactants_at_298_K_kJ_mol": {"ωB97M-V": 32.4, "PW6B95-D3(BJ)": 20.0, "PBE0-D3(BJ)": 13.1, "r²SCAN-D4": 16.0, "CCSD(T)": 20.4, "range": "19.3 kJ/mol, 95% of their mean size", "signs": "agree"}, "of_which_zero_point_kJ_mol": -2.7, "entropy_at_298_K_J_mol_K": -153.5, "parting": ["Ta–Cl 2.53 Å, order 0.66", "H–I 1.82 Å, order 0.56"], "forming": ["Ta–I 2.92 Å, order 0.59", "H–Cl 1.63 Å, order 0.36"], "charge_on_the_first_reactants_atoms_e": -0.06, "structure_Å": "Ta 0.00 0.00 0.00; Cl 1.79 -1.78 -0.23; Cl -1.33 1.81 -0.26; Cl -1.18 -1.26 -1.53; Cl 1.59 1.17 1.18; I -1.02 -1.16 2.08; I 1.57 0.80 -2.33; H 2.05 -0.72 -1.45"}]}], "rates": {"°C": [100, 200, 300, 400], "log10_rate_constant_cm3_per_molecule_and_s": {"ωB97M-V": [-18.9, -17.8, -17.0, -16.5], "PW6B95-D3(BJ)": [-17.1, -16.4, -15.9, -15.5], "PBE0-D3(BJ)": [-16.2, -15.7, -15.3, -15.0], "r²SCAN-D4": [-16.6, -16.0, -15.5, -15.2], "CCSD(T)": [-17.2, -16.5, -15.9, -15.5], "range": [2.7, 2.1, 1.7, 1.5]}, "ωB97M-V_log10_chance_per_collision": [-9.2, -8.2, -7.5, -6.9], "ωB97M-V_limited_at_300_°C_by": "a saddle", "ωB97M-V_tunnelling_factor_at_the_highest_saddle": [1.3, 1.2, 1.1, 1.1]}, "run_times": ["search over shapes, conformers and spins, with the learned potential OrbMol-v2, 4 runs (2 to 6 atoms): 7 to 19 s each on 4 vCPUs (AMD EPYC, Intel Xeon).", "ωB97X-D3(BJ) relaxations and vibrations, and single points in four functionals, in PySCF, 2 runs (6 atoms): 661 to 1,387 s each on 8 vCPUs (AMD EPYC).", "ωB97X-D3(BJ) relaxations and vibrations, and single points in four functionals, in PySCF, 2 runs (2 atoms): 8 to 11 s each on 4 vCPUs (AMD EPYC).", "search for a reaction's path, with the learned potential OrbMol-v2, 2 runs (8 atoms): 150 to 217 s each on 16 vCPUs (AMD EPYC).", "ωB97X-D3(BJ) saddle search and vibrations, and single points in four functionals, in PySCF (8 atoms): 2,706 s on 8 vCPUs (AMD EPYC).", "CCSD(T) in a triple-zeta basis, and MP2 in that and a quadruple-zeta one, in PySCF (8 atoms): 5,249 s on 32 vCPUs (AMD EPYC).", "CCSD(T) in a triple-zeta basis, and MP2 in that and a quadruple-zeta one, in PySCF, 2 runs (6 atoms): 1,072 to 2,130 s each on 16 vCPUs (AMD EPYC).", "CCSD(T) in a triple-zeta basis, and MP2 in that and a quadruple-zeta one, in PySCF, 2 runs (2 atoms): 4 to 5 s each on 4 vCPUs (AMD EPYC)."]}